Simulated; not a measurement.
{"property": "segregation of a dopant, solute or vacancy to a planar fault", "host": "Nb", "host_structure": "bcc", "fault": "top of the slip by 1/2[1 -1 1] on (1 1 0)", "guest": "W on a site of Nb", "series": ["Guests on sites of Nb at the top of the slip by 1/2[1 -1 1] on (1 1 0) in bcc Nb"], "definition": "A segregation energy is that of the cell with the guest at a site, less that with it at the reference, 10.6 Å from the fault's middle. A negative one means that the fault binds the guest. The crystal has slipped by 0.50 of the vector, where its energy is highest, so a negative one lowers the barrier to slip.", "method": "r²SCAN, with plane waves and PAW, in a fixed periodic cell of 108 sites, in which the faults lie 21 Å apart and the guest 9.3 Å from its images. The learned potential PET-MAD, which knows no charge, relaxed 15 starts, with the guest or its neighbours pushed off each site. r²SCAN relaxed every atom, from each ideal site, keeping each start's symmetry, with each atomic plane's centre held sideways. The plane waves faded out smoothly about a cutoff of 330 eV, with Gaussian smearing of 0.2 eV, and energies are taken to zero width. It was relaxed on 4×3×1 k-points, and its energy is on 7×6×2 (generalised). The DFT code's search for lower electronic states ran on each final structure, on the coarser mesh, and included magnetic ones. PBEsol and RPBE repeated the main sites as single points on r²SCAN's structures, at 330 and 330 eV. The structures were scaled by 0.991 for PBEsol and 1.008 for RPBE, which brings the pure host to that functional's own volume. There is no spin–orbit coupling, and no vibration or temperature. Neighbours are listed out to 3.49 Å, or to 1.22 times the nearest one's distance if that is more.", "known_errors": "These segregation energies haven't been checked against measurements. Wider or longer cells, or denser k-meshes, moved the energies of ten substitutional solutes in nonmagnetic elemental metals by 0.005 eV (5%) on average, and at most by 0.02. Larger cells weren't tried in compounds. A search with three times the starts and no symmetry changed one of 13 cases drawn at random, none of them an interstitial, by over 0.01 eV. That was Ni in TiN, by 0.06, which can leave its site in several directions. A metal's expansion is an estimate, corrected by the finer mesh's stress and a guessed stiffness, and can differ by 0.05 Å from its relaxed structure's.", "segregation_energy_on_the_site_nearest_the_fault's_middle_eV": {"r2SCAN": 0.226, "PBEsol": 0.221, "RPBE": 0.203}, "agreement": "The methods agree on the sign. They span 0.023, or 11% of their mean size.", "lowest_site_near_the_fault": {"height_ang": -5.91, "segregation_energy_eV": {"r2SCAN": -0.011, "PBEsol": -0.011, "RPBE": -0.01}}, "sites": [{"height_ang": -1.25, "segregation_energy_eV": {"r2SCAN": 0.226, "PBEsol": 0.221, "RPBE": 0.203}, "r2SCAN": {"without_the_guest": {"neighbours_ang": "4 Nb at 2.861, 2 Nb at 2.868, 2 Nb at 2.882, 2 Nb at 3.304, 2 Nb at 3.310", "bader_charge_e": -0.02}, "neighbours_ang": "1 Nb at 2.755, 1 Nb at 2.760, 1 Nb at 2.804, 1 Nb at 2.813, 1 Nb at 2.838, 1 Nb at 2.844, 2 Nb at 2.865, 2 Nb at 3.273, 1 Nb at 3.308, 1 Nb at 3.320", "move_off_the_site_ang": 0.06, "bader_charge_e": -1.01, "segregation_on_the_coarser_mesh_eV": 0.229}}, {"height_ang": -3.6, "segregation_energy_eV": {"r2SCAN": 0.052, "PBEsol": 0.049, "RPBE": 0.045}, "r2SCAN": {"without_the_guest": {"neighbours_ang": "2 Nb at 2.846, 4 Nb at 2.861, 2 Nb at 2.868, 2 Nb at 3.291, 2 Nb at 3.304, 2 Nb at 3.310", "bader_charge_e": 0.02}, "neighbours_ang": "2 Nb at 2.806, 2 Nb at 2.820, 2 Nb at 2.825, 2 Nb at 2.830, 2 Nb at 3.289, 4 Nb at 3.305", "move_off_the_site_ang": 0.0, "bader_charge_e": -1.0, "segregation_on_the_coarser_mesh_eV": 0.054}}, {"height_ang": -5.91, "segregation_energy_eV": {"r2SCAN": -0.011, "PBEsol": -0.011, "RPBE": -0.01}, "r2SCAN": {"without_the_guest": {"neighbours_ang": "2 Nb at 2.846, 6 Nb at 2.862, 2 Nb at 3.291, 4 Nb at 3.305", "bader_charge_e": 0.01}, "neighbours_ang": "2 Nb at 2.807, 6 Nb at 2.823, 2 Nb at 3.288, 4 Nb at 3.305", "move_off_the_site_ang": 0.0, "bader_charge_e": -1.02, "segregation_on_the_coarser_mesh_eV": -0.007}}, {"height_ang": -8.25, "segregation_energy_eV": {"r2SCAN": 0.0}, "r2SCAN": {"without_the_guest": {"neighbours_ang": "8 Nb at 2.862, 6 Nb at 3.305", "bader_charge_e": 0.0}, "neighbours_ang": "5 Nb at 2.819, 3 Nb at 2.822, 5 Nb at 3.303, 1 Nb at 3.306", "move_off_the_site_ang": 0.0, "bader_charge_e": -1.02, "segregation_on_the_coarser_mesh_eV": 0.005}}, {"height_ang": -10.59, "role": "the reference", "stands_at_eV": 0.0, "r2SCAN": {"without_the_guest": {"neighbours_ang": "8 Nb at 2.861, 6 Nb at 3.304", "bader_charge_e": 0.0}, "neighbours_ang": "8 Nb at 2.819, 4 Nb at 3.301, 2 Nb at 3.306", "move_off_the_site_ang": 0.0, "bader_charge_e": -1.02}}], "change_in_the_fault's_energy_for_each_percent_of_those_sites_mJ_per_m2": {"about": "It's an estimate for dilute guests spread at random, with no segregation. One part sums the energies on the 6 atomic planes of Nb nearest the fault, and is uncertain by about 0.6, from the reference alone. The other is from the fault's own stress, as each per cent changes the lattice by −0.047%, taken as alike along all axes.", "r2SCAN": 10.2, "its_parts": {"from_the_sites": 11.0, "from_the_lattice": -0.9}}, "relaxation_volume_at_the_reference_from_the_cell's_pressure_r2SCAN_ang3": -2.6, "clean_fault_r2SCAN": {"energy_mJ_per_m2": 670, "expansion_along_the_normal_ang": 0.15, "volume_for_each_site_ang3": 18.16}, "perfect_crystal_r2SCAN": {"space_group": "Im-3m (229)", "unstrained_cell_to_which_the_indices_refer": {"a_ang": 3.304, "b_ang": 3.304, "c_ang": 3.304, "alpha": 90.0, "beta": 90.0, "gamma": 90.0}, "bulk_modulus_at_fixed_shape_and_sites_GPa": 174}, "structures_r2SCAN": {"about": "The atoms are those nearest the guest, in Å from it, with z along the fault's normal.", "cell_ang": [[7.629, -5.395, 0.0], [1.907, 10.79, 0.0], [-1.431, 0.0, 21.181]], "at_a_height_of_-1.25_ang": ["W 0.000 0.000 0.000", "Nb -0.934 2.592 0.059", "Nb 0.923 -2.601 0.063", "Nb 0.950 1.332 -2.277", "Nb -0.957 -1.346 -2.277", "Nb 2.838 0.009 0.041", "Nb -2.844 -0.028 0.040", "Nb -1.394 -0.005 2.501", "Nb 1.393 -0.021 2.506", "Nb 1.905 -1.354 -2.291", "Nb -1.911 1.337 -2.296", "Nb 1.911 2.699 0.070", "Nb -1.919 -2.709 0.071", "Nb 0.459 2.714 2.559", "Nb -0.469 -2.745 2.563", "Nb -2.392 2.724 2.543", "Nb 2.384 -2.732 2.545", "Nb -0.002 -0.008 -4.615", "Nb 0.002 4.036 -2.282", "Nb 3.819 1.344 -2.271", "Nb -0.013 -4.047 -2.278", "Nb -3.828 -1.358 -2.271", "Nb -3.820 2.685 0.054", "Nb -4.272 -0.007 2.551", "Nb 3.326 2.679 2.571", "Nb -3.338 -2.682 2.571", "Nb -0.483 1.345 4.884", "Nb 0.475 -1.361 4.886"], "at_the_reference": ["W 0.000 0.000 0.000", "Nb 0.940 1.331 -2.298", "Nb -0.940 -1.331 2.298", "Nb 0.941 1.330 2.299", "Nb -0.941 -1.330 -2.299", "Nb -0.940 2.659 0.000", "Nb 2.820 0.000 0.000", "Nb 0.940 -2.659 0.000", "Nb -2.820 0.000 0.000", "Nb -1.909 1.349 2.331", "Nb 1.909 -1.349 -2.331", "Nb -1.909 1.349 -2.331", "Nb 1.909 -1.349 2.331", "Nb 1.909 2.699 0.000", "Nb -1.909 -2.699 0.000", "Nb -0.001 4.047 2.330", "Nb 0.001 -4.047 -2.330", "Nb -0.001 4.047 -2.329", "Nb 3.817 1.349 2.329", "Nb 3.817 1.349 -2.329", "Nb -3.817 -1.349 2.329", "Nb -3.817 -1.349 -2.329", "Nb 0.001 -4.047 2.329", "Nb 0.000 0.000 -4.672", "Nb 0.000 0.000 4.672", "Nb 3.815 -2.697 0.000"]}, "run_times": ["r²SCAN relaxation of the perfect crystal, in the DFT code (1 atoms): 10 s on 8 vCPUs (AMD EPYC).", "r²SCAN single points of the perfect crystal, in the DFT code (9 atoms): 92 s on 8 vCPUs (AMD EPYC).", "r²SCAN relaxations and single points along a slip, in the DFT code (9 atoms): 544 s on 16 vCPUs (AMD EPYC).", "a search of a guest's sites and forms on the learned potential PET-MAD (108 atoms): 30 s on 16 vCPUs (Intel Xeon).", "r²SCAN runs of the wide cell without a guest, in the DFT code, 2 runs (108 atoms): 407 to 439 s each on 16 vCPUs (AMD EPYC, AMD EPYC 9755).", "r²SCAN relaxation and single point of a guest at one site, in the DFT code, 5 runs (108 atoms): 1,063 to 2,979 s each on 16 vCPUs (AMD EPYC, AMD EPYC 9755, Intel Xeon).", "PBEsol search for the perfect crystal's volume, in the DFT code (1 atoms): 4 s on 8 vCPUs (AMD EPYC).", "PBEsol single points on r²SCAN's structures, in the DFT code, 4 runs (108 atoms): 593 to 2,360 s each on 16 vCPUs (Intel Xeon, Intel Xeon 6975P-C).", "RPBE search for the perfect crystal's volume, in the DFT code (1 atoms): 4 s on 8 vCPUs (AMD EPYC).", "RPBE single points on r²SCAN's structures, in the DFT code, 4 runs (108 atoms): 778 to 1,067 s each on 16 vCPUs (Intel Xeon)."]}